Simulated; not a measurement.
{"formula": "Ba3Rh2RuO9", "space_group": "R3m", "property": "magnetic ground state among collinear orders", "method": {"name": "r²SCAN", "program": "dft", "known_error": "On insulators without a U in our tests, it told rightly whether a magnet has a net moment or is an antiferromagnet in 124 of 135, missed measured ordered moments by 0.4 μB on average, and gave an order to 9 of 22 that really have none. Its competing phases and elements may have used one too. Put on one zero, their energies agreed within 0.13 meV per atom in nine of ten, but about one magnetic run in fifty ended in another state."}, "notes": ["The moments are spins alone, and a site's is that within a sphere whose radius is about 0.4 of its atom's shortest bond. That holds only a third to three quarters of a 4d or 5d ion's spin.", "A label such as Rh1 counts that element's sites, in the structure's order."], "caution": "Some of these results are doubtful; see the notes after them.", "values": {"magnetic_order": "ferromagnetic", "kind_of_order_is_decided_in_this_method": false, "net_moment_μB_per_formula_unit": 2.0, "magnetisation_T": 0.11, "site_moments_μB": {"Rh1": -0.2, "Rh2": -0.13, "Ru": 1.28, "O2": 0.16, "O3": 0.07}, "list_of_orders": [{"order": "parallel spins", "energy_meV_per_magnetic_atom": 0}, {"order": "spins opposed in 2/3 of the Ru–Ru pairs at 5.76 Å and 1/3 at 7.96 Å", "energy_meV_per_magnetic_atom": 2.0}, {"order": "spins opposed in 2/3 of the Ru–Ru pairs at 5.76 Å and 2/3 at 7.96 Å", "energy_meV_per_magnetic_atom": 3.3}, {"order": "spins opposed in none of the Ru–Ru pairs at 5.76 Å and all at 7.96 Å", "energy_meV_per_magnetic_atom": 4.5}]}, "structure": {"cell": {"a": 5.762, "c": 21.682}, "sites": [["Ba", "3a", 0, 0, 0], ["Ba", "3a", 0, 0, 0.2146], ["Ba", "3a", 0, 0, 0.4362], ["Rh", "3a", 0, 0, 0.7189], ["Rh", "3a", 0, 0, 0.835], ["Ru", "3a", 0, 0, 0.6018], ["O", "9b", 0.1567, 0.8433, 0.7776], ["O", "9b", 0.1636, 0.8364, 0.5535], ["O", "9b", 0.1779, 0.8221, 0.3258]], "relaxed_in": "r²SCAN", "starting_structure": "a guess, made by putting other elements into another crystal's structure, and relaxing or resizing it with learned potentials"}, "ground_state": {"method": "r²SCAN", "program": "dft", "energy_above_hull_meV_per_atom": 0}, "notes_on_the_results": {"notes": ["By their coarse meshes of k-points, the list's energies can be several meV off.", "The magnetic order is undecided, since the lowest states are too close to rank with confidence. One of them has opposed spins and no net moment, and the values are for another.", "This is the lowest state found from 16 collinear starts. The list's distances and energies, per Ru, are from rougher runs with fewer k-points, on the structure relaxed from parallel spins. With the two compared states relaxed and with the full k-points, the best other state lies 1.1 meV per Ru higher. The list leaves out the state without moments, which lies at +548.", "The Ru ions lie on a symmetry axis and, by a rough count from the net moment, may have their d level partly filled, and no run started from a Jahn–Teller distortion that alternates from ion to ion. So r²SCAN could have missed a gap that needs such a distortion, or an order of the orbitals or charges.", "Without a U, the gap in r²SCAN of a compound with moments on an open d shell can be several times too narrow.", "The ground state leaves out spin–orbit coupling, which is strong on Ru, and can change or remove the moments, and with them the order and any gap."]}}